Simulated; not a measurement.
{"material": "F-43m AlP(110) on I-42d ZnGeAs₂(110)", "family": "junctions of semiconductors and insulators", "design": {"substrate": "ZnGeAs2", "film": "AlP", "fit": 1}, "method": "One abrupt interface between two stoichiometric slabs in vacuum, at 0 K, with the film strained to the substrate. Indices are on the axes of each space group's standard setting. Each crystal was relaxed beforehand in r²SCAN+rVV10 in VASP. The learned potential PET-MAD ranked its faces and endings, and with D3 chose the arrangement, and but for magnetic metals and some other magnets set the film's thinning and inner displacements and each slab's far face, which DFT holds as they are. r²SCAN+rVV10 in our DFT code (PAW, 480 eV, dipole correction) relaxed up to 6 Å on each side of the interface, and the same atoms of each slab alone, for up to three pairs of endings. The values are those of the pair with the highest work of separation less the cost of its two cuts, which is the potential's less what the bare slabs gain in DFT. Band edges are those of the unstrained bulk crystals in HSE06, plus any spin–orbit shift from r²SCAN in VASP, lined up by the atoms' potentials in each slab's middle, and followed to the interface along any field there.", "check_against_measurements": {"summary": "The valence offsets were compared with published measurements on 103 pairs, whatever face was measured, and the conduction offsets on 40, many of them derived from measured gaps. They were 0.91 and 0.93 eV off (root mean square). Half of the valence offsets were within 0.38 eV, but 19 missed by over 1 eV, and the worst by 3.9 eV. Sorted afterwards, those with a face that is said to be made neutral by a partly filled plane, or with a warning of a field, did no better than predicting no change, and those with a gap of over 6 eV were about 1.2 eV off. The work and the dipole are unchecked. About a fifth of the library was added after this comparison: most of its magnets, ordered alloys and semimetals, every crystal of over 24 atoms, and those with Pr, Nd or a noble gas.", "properties": {"valence offset": {"bar": "missed, with a mean error in a change of 0.92 eV, against a bar of 0.35 and 1.76 for predicting no change", "least_change_taken_as_resolved": "0.95 eV"}, "conduction offset": {"bar": "missed, with a mean error in a change of 0.70 eV, against a bar of 0.35 and 1.42 for predicting no change", "least_change_taken_as_resolved": "0.95 eV"}}}, "known_limit": "Our DFT code often warns that a k-mesh, which is shifted off Γ, lacks the crystal's symmetry. For 107 bulk crystals with that warning, the HSE06 gaps were within 0.1 eV of VASP's. Its effect on the slabs is untested.", "warnings": ["Nothing tests how far the two crystals would react in time, or whether this interface could be grown. Other faces, endings or oxygen contents can give very different values."], "substrate": {"formula": "ZnGeAs2", "space_group": "I-42d", "lattice_lengths_A": [5.655, 5.655, 11.166], "face": "(110)", "cells_in_the_ending": 1, "outer_planes_before_relaxing": "ZnGeAs₂, ZnGeAs₂ at 2.0 Å", "on_the_relaxed_bare_face": "each element's outermost atom lies at a depth of 0.0 Å for As, 0.8 Å for Zn and 0.8 Å for Ge", "hse06_gap_eV": 1.02, "r2scan_rvv10_gap_without_spin_orbit_coupling_eV": 0.65, "spin_orbit_coupling_included": true, "bare_ionisation_energy_eV": 5.15, "bare_electron_affinity_eV": 4.12}, "film": {"formula": "AlP", "space_group": "F-43m", "lattice_lengths_A": [5.464, 5.464, 5.464], "face": "(110)", "cells_in_the_ending": 1, "outer_planes_before_relaxing": "AlP, AlP at 1.9 Å", "on_the_relaxed_bare_face": "each element's outermost atom lies at a depth of 0.0 Å for P and 0.6 Å for Al", "note": "The lattice lengths are the unstrained crystal's, and the bare levels the strained film's.", "hse06_gap_eV": 2.27, "r2scan_rvv10_gap_without_spin_orbit_coupling_eV": 1.86, "spin_orbit_coupling_included": false, "bare_ionisation_energy_eV": 6.44, "bare_electron_affinity_eV": 4.17}, "fit": "2 cells of AlP(110) on 1 of ZnGeAs₂(110), with [1-1-2] along [1-11], in 44.6 Å² and 88 atoms; the film is strained by +3.5% and +2.2% in the plane and −1.2% along its normal", "values": {"valence_offset_eV": -1.35, "conduction_offset_eV": -0.11, "work_of_separation_J_per_m2": 1.91, "shortest_distance_across_A": 2.34, "interface_dipole_eV": -0.06, "alignment": "between types I and II, as the two conduction edges are nearly level"}, "standard_errors": {}, "definitions": {"valence_offset_eV": "The film's valence edge less the substrate's.", "conduction_offset_eV": "The film's conduction edge less the substrate's.", "work_of_separation_J_per_m2": "The energy to part the interface into two relaxed slabs, with the film still strained.", "shortest_distance_across_A": "The shortest distance between an atom of the substrate and one of the film.", "interface_dipole_eV": "How far joining raises the film's levels against the substrate's, from where a common vacuum level puts them."}, "search": ["the learned potential PET-MAD, with D3's dispersion, relaxed 32 placings, and has a work of separation of 1.91 J/m² for this one", "ZnGeAs₂ ends, before relaxing and in one cell of its face, in ZnGeAs₂, ZnGeAs₂ at 2.0 Å", "AlP ends, before relaxing and in one cell of its face, in AlP, AlP at 1.9 Å"], "other_endings": [], "bonding": "shortest distance across 2.34 Å (P–Zn, the film's atom first); contacts within 1.17 times their covalent radii and 0.7 Å of both atoms' shortest: P–Zn 2.2 per nm² at 2.34 Å, P–Ge 2.2 per nm² at 2.38 Å, Al–As 4.5 per nm² at 2.43–2.49 Å", "structure": {"cell_A": [[6.867, 0.0, 0.0], [-2.21, 6.502, 0.0], [0.0, 0.0, 56.0]], "symbols": "As Zn Ge As As Zn Ge As As Zn Ge As As Zn Ge As As Zn Ge As As Zn Ge As As Zn Ge As As Zn Ge As As Zn Ge As As Zn Ge As As Zn Ge As As Zn Ge As Al P Al P Al P Al P Al P Al P Al P Al P Al P Al P Al P Al P Al P Al P Al P Al P Al P Al P Al P Al P", "substrate_atoms": 48, "positions_from_the_learned_potential_A": [[1.35, 3.98, 7.23], [-0.75, 3.07, 8.0], [1.51, 6.15, 8.03], [5.85, 0.65, 7.46], [2.32, 0.85, 9.58], [2.26, 3.31, 9.45], [-2.17, 6.49, 9.56], [4.6, 4.05, 9.6], [5.75, 0.8, 11.58], [1.24, 6.5, 11.6], [5.75, 3.24, 11.59], [1.19, 4.05, 11.56], [4.63, 4.06, 13.58], [0.0, -0.0, 13.58], [2.33, 3.25, 13.58], [2.3, 0.81, 13.58], [1.2, 4.07, 15.58], [-1.11, 3.25, 15.58], [3.43, -0.0, 15.58], [5.73, 0.81, 15.58], [2.3, 0.81, 17.58], [2.33, 3.25, 17.58], [0.0, -0.0, 17.58], [4.63, 4.07, 17.58], [5.73, 0.81, 19.58], [1.22, 6.5, 19.58], [-1.11, 3.25, 19.58], [1.19, 4.06, 19.58], [4.63, 4.06, 21.58], [0.0, -0.0, 21.58], [2.33, 3.25, 21.58], [2.3, 0.81, 21.58], [1.2, 4.07, 23.58], [-1.11, 3.25, 23.58], [3.43, 0.0, 23.58], [5.73, 0.81, 23.58], [2.3, 0.81, 25.56], [2.33, 3.25, 25.59], [0.0, 0.0, 25.58], [4.63, 4.07, 25.58], [5.73, 0.8, 27.57], [3.42, 0.02, 27.57], [-1.09, 3.24, 27.57], [1.2, 4.08, 27.59], [4.63, 4.09, 29.56], [0.01, 0.07, 29.61], [2.31, 3.19, 29.58], [2.33, 0.78, 29.56], [2.71, 2.97, 48.2], [4.75, 3.97, 48.77], [-1.05, 3.21, 46.8], [1.22, 4.04, 46.74], [2.39, 3.2, 44.81], [4.68, 4.03, 44.84], [-1.05, 3.21, 42.92], [1.22, 4.04, 42.92], [2.38, 3.21, 41.02], [4.65, 4.04, 41.02], [-1.05, 3.21, 39.11], [1.22, 4.04, 39.11], [2.38, 3.21, 37.2], [4.65, 4.04, 37.2], [-1.05, 3.21, 35.31], [1.22, 4.04, 35.28], [2.4, 3.19, 33.41], [4.66, 4.05, 33.39], [-1.05, 3.15, 31.53], [1.22, 4.06, 31.49], [-1.83, 6.22, 48.2], [2.43, 0.72, 48.77], [1.28, 6.46, 46.8], [5.76, 0.79, 46.74], [-2.15, 6.45, 44.81], [2.35, 0.78, 44.84], [1.28, 6.46, 42.92], [5.76, 0.79, 42.92], [-2.16, 6.46, 41.02], [2.33, 0.79, 41.02], [1.28, 6.46, 39.11], [5.76, 0.79, 39.11], [-2.16, 6.46, 37.2], [2.33, 0.79, 37.2], [1.28, 6.46, 35.31], [5.76, 0.79, 35.31], [-2.16, 6.47, 33.41], [2.32, 0.79, 33.42], [3.52, 0.01, 31.53], [5.76, 0.79, 31.52]], "relaxed_positions_A": [[1.35, 3.98, 7.23], [-0.75, 3.07, 8.0], [1.51, 6.15, 8.03], [5.85, 0.65, 7.46], [2.32, 0.85, 9.58], [2.26, 3.31, 9.45], [-2.17, 6.49, 9.56], [4.6, 4.05, 9.6], [5.75, 0.8, 11.58], [1.24, 6.5, 11.6], [5.75, 3.24, 11.59], [1.19, 4.05, 11.56], [4.63, 4.06, 13.58], [0.0, 0.0, 13.58], [2.33, 3.25, 13.58], [2.3, 0.81, 13.58], [1.2, 4.07, 15.58], [-1.11, 3.25, 15.58], [3.43, 0.0, 15.58], [5.73, 0.81, 15.58], [2.3, 0.81, 17.58], [2.33, 3.25, 17.58], [0.0, 0.0, 17.58], [4.63, 4.07, 17.58], [5.73, 0.81, 19.58], [1.22, 6.5, 19.58], [-1.11, 3.25, 19.58], [1.19, 4.06, 19.58], [4.63, 4.06, 21.58], [0.0, 0.0, 21.58], [2.33, 3.25, 21.58], [2.3, 0.81, 21.58], [1.2, 4.07, 23.58], [-1.11, 3.25, 23.58], [3.43, 0.0, 23.58], [5.73, 0.81, 23.58], [2.3, 0.81, 25.56], [2.33, 3.25, 25.58], [0.0, 0.01, 25.57], [4.63, 4.07, 25.58], [5.73, 0.81, 27.56], [3.42, 0.02, 27.56], [-1.09, 3.24, 27.57], [1.2, 4.07, 27.59], [4.62, 4.09, 29.56], [0.0, 0.08, 29.6], [2.31, 3.18, 29.58], [2.32, 0.78, 29.56], [2.71, 2.98, 48.22], [4.75, 3.98, 48.8], [-1.05, 3.21, 46.83], [1.22, 4.05, 46.77], [2.39, 3.21, 44.84], [4.68, 4.03, 44.87], [-1.05, 3.21, 42.95], [1.22, 4.05, 42.95], [2.38, 3.21, 41.04], [4.65, 4.05, 41.04], [-1.05, 3.21, 39.14], [1.22, 4.05, 39.14], [2.38, 3.21, 37.23], [4.65, 4.05, 37.23], [-1.05, 3.21, 35.32], [1.22, 4.04, 35.31], [2.4, 3.2, 33.41], [4.66, 4.06, 33.41], [-1.05, 3.15, 31.53], [1.22, 4.06, 31.5], [-1.83, 6.23, 48.22], [2.43, 0.73, 48.8], [1.28, 6.46, 46.83], [5.76, 0.79, 46.77], [-2.15, 6.46, 44.84], [2.35, 0.78, 44.87], [1.28, 6.46, 42.95], [5.76, 0.79, 42.95], [-2.16, 6.46, 41.04], [2.33, 0.79, 41.04], [1.28, 6.46, 39.14], [5.76, 0.79, 39.14], [-2.16, 6.46, 37.23], [2.33, 0.79, 37.23], [1.28, 6.46, 35.33], [5.76, 0.79, 35.33], [-2.16, 6.47, 33.41], [2.32, 0.79, 33.43], [3.52, 0.01, 31.53], [5.76, 0.79, 31.53]], "largest_force_eV_per_A": 0.02}, "run_times": ["structure search with the learned potential PET-MAD and D3 (88 atoms): 140 s on 16 vCPUs (AMD EPYC).", "r²SCAN+rVV10 potentials and edges of a bulk crystal in our DFT code, 2 runs (2 to 8 atoms): 7 to 12 s each on 16 vCPUs (AMD EPYC, Intel Xeon).", "HSE06 band edges of a bulk crystal in our DFT code, 2 runs (2 to 8 atoms): 4 to 28 s each on 16 vCPUs (AMD EPYC, Intel Xeon).", "r²SCAN+rVV10 relaxation of a slab in our DFT code, 3 runs (40 to 88 atoms): 34 to 159 s each on 16 vCPUs (AMD EPYC).", "r²SCAN+rVV10 single point of a slab in our DFT code, 3 runs (40 to 88 atoms): 20 to 117 s each on 16 vCPUs (AMD EPYC, Intel Xeon)."]}